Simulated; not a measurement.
{"material": "P-4m2 AlInAs₂(100) [zincblende (110)] on P3₁21 GeO₂(10-11)", "family": "junctions of semiconductors and insulators", "design": {"substrate": "GeO2 P3_121", "film": "AlInAs2", "fit": 1}, "method": "One abrupt interface between two stoichiometric slabs in vacuum, at 0 K, with the film strained to the substrate. Indices are on the axes of each space group's standard setting. Each crystal was relaxed beforehand in r²SCAN+rVV10 in VASP. The learned potential PET-MAD ranked its faces and endings, and with D3 chose the arrangement, and but for magnetic metals and some other magnets set the film's thinning and inner displacements and each slab's far face, which DFT holds as they are. r²SCAN+rVV10 in our DFT code (PAW, 480 eV, dipole correction) relaxed up to 6 Å on each side of the interface, and the same atoms of each slab alone, for up to three pairs of endings. The values are those of the pair with the highest work of separation less the cost of its two cuts, which is the potential's less what the bare slabs gain in DFT. That pair's bare substrate is then looked up in a table, made once beforehand, of the slabs that this library's calculations relaxed for the same cut of that face. The lowest in the same cell and on the same k-mesh is taken, unless one on another mesh, or in a smaller cell that tiles this one, is clearly lower. Any with more paired anions is passed over. The table's slab is run as it stands, in this cell and on this k-mesh, and here it's 0.40 J/m² lower than the search's own. So the work of separation, the substrate's bare levels and the dipole are that slab's. The bare film is the search's own, and may not be its lowest. The field that carries the joined cell's band edges to the interface is still fitted with the search's own slab. Band edges are those of the unstrained bulk crystals in HSE06, plus any spin–orbit shift, lined up by the atoms' potentials in each slab's middle, and followed to the interface along any field there. The spin–orbit shifts of GeO₂ and AlInAs₂ are from r²SCAN in VASP.", "check_against_measurements": {"summary": "The valence offsets were compared with published measurements on 103 pairs, whatever face was measured, and the conduction offsets on 40, many of them derived from measured gaps. They were 0.91 and 0.93 eV off (root mean square). Half of the valence offsets were within 0.38 eV, but 19 missed by over 1 eV, and the worst by 3.9 eV. Sorted afterwards, those with a face that is said to be made neutral by a partly filled plane, or with a warning of a field, did no better than predicting no change, and those with a gap of over 6 eV were about 1.2 eV off. The work and the dipole are unchecked. About a fifth of the library was added after this comparison: most of its magnets, ordered alloys and semimetals, every crystal of over 24 atoms, and those with Pr, Nd or a noble gas.", "properties": {"valence offset": {"bar": "missed, with a mean error in a change of 0.92 eV, against a bar of 0.35 and 1.76 for predicting no change", "least_change_taken_as_resolved": "0.95 eV"}, "conduction offset": {"bar": "missed, with a mean error in a change of 0.70 eV, against a bar of 0.35 and 1.42 for predicting no change", "least_change_taken_as_resolved": "0.95 eV"}}}, "warnings": ["Under this face, AlInAs₂'s ordered cell has planes with unlike shares of In and Al, where a random alloy's are alike. So its bare levels and the values belong to this ordering and ending, and needn't be the alloy's.", "AlInAs₂ is a small ordered cell, which stands for a crystal whose mixed atoms are usually disordered. Its gap and band edges may differ from a random one's by a few tenths of an eV.", "Nothing tests how far the two crystals would react in time, or whether this interface could be grown. Other faces, endings or oxygen contents can give very different values."], "caution": "Some of these results are doubtful; see the notes after them.", "substrate": {"formula": "GeO2", "space_group": "P3_121", "lattice_lengths_A": [4.927, 4.927, 5.651], "face": "(10-11)", "cells_in_the_ending": 1, "outer_planes_before_relaxing": "O, GeO at 0.9 Å, GeO₂ at 1.3 Å, GeO at 1.8 Å", "on_the_relaxed_bare_face": "each element's outermost atom lies at a depth of 0.0 Å for O and 1.1 Å for Ge", "hse06_gap_eV": 5.43, "r2scan_rvv10_gap_without_spin_orbit_coupling_eV": 4.14, "spin_orbit_coupling_included": true, "bare_ionisation_energy_eV": 9.54, "bare_electron_affinity_eV": 4.1}, "film": {"formula": "AlInAs2", "space_group": "P-4m2", "lattice_lengths_A": [4.14, 4.14, 5.898], "face": "(100)", "cells_in_the_ending": 1, "outer_planes_before_relaxing": "AlAs, InAs at 2.1 Å", "on_the_relaxed_bare_face": "each element's outermost atom lies at a depth of 0.0 Å for As, 0.7 Å for Al and 2.2 Å for In", "note": "The lattice lengths are the unstrained crystal's, and the bare levels the strained film's.", "hse06_gap_eV": 1.4, "r2scan_rvv10_gap_without_spin_orbit_coupling_eV": 1.22, "spin_orbit_coupling_included": true, "bare_ionisation_energy_eV": 5.55, "bare_electron_affinity_eV": 4.15}, "fit": "4 cells of AlInAs₂(100) on 3 of GeO₂(10-11), with [011] along [2-1-1-3], in 104.7 Å² and 258 atoms; the film is strained by +4.5% and +2.5% in the plane and −2.0% along its normal", "values": {"valence_offset_eV": 3.6, "conduction_offset_eV": -0.43, "work_of_separation_J_per_m2": 1.18, "shortest_distance_across_A": 1.74, "interface_dipole_eV": -0.39, "alignment": "straddling (type I), with the lower conduction edge in AlInAs₂ and the higher valence edge in AlInAs₂"}, "standard_errors": {}, "definitions": {"valence_offset_eV": "The film's valence edge less the substrate's.", "conduction_offset_eV": "The film's conduction edge less the substrate's.", "work_of_separation_J_per_m2": "The energy to part the interface into two relaxed slabs, with the film still strained.", "shortest_distance_across_A": "The shortest distance between an atom of the substrate and one of the film.", "interface_dipole_eV": "How far joining raises the film's levels against the substrate's, from where a common vacuum level puts them."}, "search": ["the learned potential PET-MAD, with D3's dispersion, relaxed 32 placings of 2 pairs of endings, and has a work of separation of 1.58 J/m² for this one, against its own bare slabs", "GeO₂ ends, before relaxing and in one cell of its face, in O, GeO at 0.9 Å, GeO₂ at 1.3 Å, GeO at 1.8 Å", "AlInAs₂ ends, before relaxing and in one cell of its face, in AlAs, InAs at 2.1 Å", "AlInAs₂'s indices are on its ordered cell's axes, and its (100) is the (110) face of its parent zincblende"], "other_endings": ["with AlInAs₂ ending in InAs, AlAs at 2.1 Å, the search's own cells rank 0.59 J/m² behind in the same DFT, and that pair was taken no further"], "bonding": "shortest distance across 1.74 Å (Al–O, the film's atom first); contacts within 1.17 times their covalent radii and 0.7 Å of both atoms' shortest: Al–O 4.8 per nm² at 1.74–1.93 Å, As–Ge 1.9 per nm² at 2.38–2.39 Å", "structure": {"cell_A": [[2.464, 7.081, 0.0], [-12.319, 7.081, 0.0], [0.0, 0.0, 57.6]], "symbols": "O O Ge O Ge O Ge O O O O Ge O Ge O Ge O O O O Ge O Ge O Ge O O O O Ge O Ge O Ge O O O O Ge O Ge O Ge O O O O Ge O Ge O Ge O O O O Ge O Ge O Ge O O O O Ge O Ge O Ge O O O O Ge O Ge O Ge O O O O Ge O Ge O Ge O O O O Ge O Ge O Ge O O O O Ge O Ge O Ge O O O O Ge O Ge O Ge O O O O Ge O Ge O Ge O O O O Ge O Ge O Ge O O O O Ge O Ge O Ge O O O O Ge O Ge O Ge O O O O Ge O Ge O Ge O O In As Al As In As Al As In As Al As In As Al As In As Al As In As Al As In As Al As In As Al As In As Al As In As Al As In As Al As In As Al As In As Al As In As Al As In As Al As In As Al As In As Al As In As Al As In As Al As In As Al As In As Al As In As Al As In As Al As In As Al As", "substrate_atoms": 162, "positions_from_the_learned_potential_A": [[-5.87, 9.01, 7.09], [-7.84, 11.11, 7.8], [-3.44, 7.06, 9.18], [-7.54, 5.78, 8.38], [-6.79, 9.74, 8.24], [-10.03, 6.81, 8.93], [-8.39, 12.34, 8.83], [-3.0, 8.7, 9.24], [-5.99, 10.43, 9.72], [-8.42, 11.88, 10.54], [-8.05, 6.72, 11.14], [-6.24, 9.83, 11.32], [-5.39, 8.3, 11.61], [-7.05, 5.28, 11.78], [-7.82, 9.54, 12.0], [-3.77, 8.08, 12.2], [-5.66, 11.13, 12.35], [-8.56, 12.86, 13.13], [-3.63, 7.54, 13.85], [-5.66, 9.28, 14.63], [-8.75, 12.38, 14.81], [-7.95, 10.85, 15.1], [-4.66, 7.95, 15.19], [-7.95, 5.05, 15.29], [-6.29, 10.6, 15.58], [-10.59, 6.62, 15.75], [-3.63, 8.36, 16.54], [-6.1, 10.12, 17.25], [-8.13, 11.85, 18.04], [-3.83, 7.87, 18.21], [-7.95, 6.34, 18.5], [-7.13, 10.52, 18.6], [-5.49, 7.62, 18.69], [-8.75, 13.17, 18.98], [-3.2, 9.2, 19.16], [-6.1, 10.93, 19.94], [-8.56, 12.69, 20.66], [-3.26, 7.38, 21.7], [-6.29, 10.47, 21.61], [-5.49, 8.97, 22.05], [-7.07, 5.97, 22.04], [-7.95, 10.2, 22.09], [-3.83, 8.79, 22.54], [-8.11, 4.67, 22.59], [-8.61, 13.42, 23.34], [-3.76, 8.71, 24.31], [-5.32, 9.91, 26.63], [-8.75, 12.64, 24.87], [-7.71, 11.19, 25.0], [-4.42, 8.44, 25.86], [-7.83, 5.54, 25.56], [-6.41, 11.37, 26.17], [-5.7, 7.26, 26.02], [-3.22, 8.22, 27.06], [-10.79, 9.01, 7.09], [-0.45, 4.03, 7.8], [-8.36, 7.06, 9.18], [-10.0, 12.87, 8.38], [0.6, 2.66, 8.24], [-0.18, 6.81, 8.93], [-1.0, 5.26, 8.83], [-7.93, 8.7, 9.24], [-10.92, 10.43, 9.72], [-1.03, 4.8, 10.54], [1.8, 6.72, 11.14], [-11.16, 9.83, 11.32], [-10.31, 8.3, 11.61], [-9.51, 12.36, 11.78], [-0.42, 2.46, 12.0], [-8.7, 8.08, 12.2], [-10.59, 11.13, 12.35], [-1.17, 5.78, 13.13], [-8.56, 7.54, 13.85], [-10.59, 9.28, 14.63], [-1.36, 5.3, 14.81], [-0.56, 3.77, 15.1], [-9.59, 7.95, 15.19], [-10.41, 12.13, 15.29], [1.1, 3.52, 15.58], [-0.74, 6.62, 15.75], [-8.56, 8.36, 16.54], [-11.02, 10.12, 17.25], [-0.74, 4.77, 18.04], [-8.75, 7.87, 18.21], [1.91, 6.34, 18.5], [0.26, 3.44, 18.6], [-10.41, 7.62, 18.69], [-1.36, 6.09, 18.98], [-8.13, 9.2, 19.16], [1.3, 3.85, 19.94], [-1.17, 5.61, 20.66], [-8.03, 7.33, 21.51], [1.12, 3.3, 21.6], [-10.38, 8.87, 21.95], [-9.64, 13.05, 21.96], [-0.53, 3.07, 22.09], [-8.71, 8.66, 22.39], [-10.55, 11.69, 22.57], [-1.04, 6.53, 23.26], [-8.48, 8.17, 24.08], [-10.68, 9.72, 24.96], [-1.2, 5.92, 24.88], [-0.5, 4.35, 25.07], [-9.58, 8.46, 25.38], [-10.27, 12.44, 25.64], [0.98, 3.95, 26.02], [-10.44, 6.85, 25.87], [-9.02, 8.49, 27.03], [-0.94, 9.01, 7.09], [-5.37, 4.03, 7.8], [1.49, 7.06, 9.18], [-2.61, 5.78, 8.38], [-4.32, 2.66, 8.24], [-5.11, 6.81, 8.93], [-5.93, 5.26, 8.83], [-0.54, 1.62, 9.24], [-3.53, 3.35, 9.72], [-5.96, 4.8, 10.54], [-3.12, 6.72, 11.14], [-3.77, 2.75, 11.32], [-0.46, 8.3, 11.61], [-2.12, 5.28, 11.78], [-2.89, 9.54, 12.0], [-1.31, 1.0, 12.2], [-3.2, 4.05, 12.35], [-6.1, 5.78, 13.13], [1.3, 7.54, 13.85], [-3.2, 2.19, 14.63], [-6.29, 5.3, 14.81], [-5.49, 3.77, 15.1], [0.26, 7.95, 15.19], [-3.02, 5.05, 15.29], [-3.83, 3.52, 15.58], [-5.66, 6.62, 15.75], [-1.17, 1.27, 16.54], [-3.63, 3.04, 17.25], [-5.66, 4.77, 18.04], [-1.36, 0.79, 18.21], [-3.02, 6.34, 18.5], [-4.66, 3.44, 18.6], [-0.56, 7.62, 18.69], [-6.29, 6.09, 18.98], [-0.74, 2.12, 19.16], [-3.63, 3.85, 19.94], [-6.1, 5.61, 20.66], [1.68, 7.31, 21.5], [-3.79, 3.39, 21.62], [-3.02, 1.87, 22.01], [-2.17, 6.05, 22.01], [-5.45, 3.17, 22.14], [-1.36, 1.58, 22.45], [-3.11, 4.69, 22.56], [-6.0, 6.27, 23.41], [-1.14, 1.14, 24.14], [-3.23, 2.78, 25.2], [-6.17, 5.85, 25.09], [-5.31, 4.46, 25.71], [-2.13, 1.47, 25.53], [-2.94, 5.76, 25.19], [-3.58, 4.31, 25.98], [-0.53, 7.1, 26.01], [-1.14, 1.92, 26.94], [-9.29, 10.29, 49.88], [-9.15, 7.75, 50.51], [-10.18, 7.02, 48.4], [-7.57, 11.55, 48.37], [-8.95, 10.54, 46.29], [-9.03, 7.84, 46.32], [-10.17, 7.03, 44.28], [-7.57, 11.55, 44.28], [-8.94, 10.56, 42.25], [-9.01, 7.87, 42.25], [-10.17, 7.03, 40.23], [-7.57, 11.55, 40.22], [-8.94, 10.56, 38.2], [-9.01, 7.87, 38.2], [-10.17, 7.03, 36.17], [-7.57, 11.55, 36.17], [-8.94, 10.56, 34.14], [-9.01, 7.87, 34.14], [-10.28, 7.01, 32.21], [-7.56, 11.55, 32.06], [-9.04, 10.57, 30.09], [-9.46, 7.94, 30.1], [-10.11, 7.24, 27.7], [-7.19, 11.8, 28.37], [0.56, 6.75, 49.88], [0.7, 4.21, 50.51], [-0.32, 3.48, 48.4], [-0.18, 0.93, 48.37], [0.91, 7.0, 46.29], [0.82, 4.3, 46.32], [-0.32, 3.49, 44.28], [-0.18, 0.93, 44.28], [0.91, 7.02, 42.25], [0.84, 4.33, 42.25], [-0.32, 3.49, 40.23], [-0.18, 0.93, 40.22], [0.91, 7.02, 38.2], [0.84, 4.33, 38.2], [-0.32, 3.49, 36.17], [-0.18, 0.93, 36.17], [0.91, 7.02, 34.14], [0.84, 4.33, 34.14], [-0.3, 3.5, 32.13], [-0.23, 0.96, 32.16], [0.93, 6.94, 30.16], [0.78, 4.34, 30.07], [-0.37, 3.38, 28.02], [-0.01, 0.98, 28.36], [-4.36, 3.21, 49.88], [-1.76, 7.75, 50.51], [-2.78, 7.02, 48.4], [-2.64, 4.47, 48.37], [-4.02, 3.46, 46.29], [-1.64, 7.84, 46.32], [-2.78, 7.03, 44.28], [-2.65, 4.47, 44.28], [-4.02, 3.48, 42.25], [-1.62, 7.87, 42.25], [-2.78, 7.03, 40.23], [-2.65, 4.47, 40.22], [-4.02, 3.48, 38.2], [-1.62, 7.87, 38.2], [-2.78, 7.03, 36.17], [-2.65, 4.47, 36.17], [-4.02, 3.48, 34.14], [-1.62, 7.87, 34.14], [-2.71, 7.06, 32.12], [-2.59, 4.53, 32.15], [-3.87, 3.48, 30.15], [-1.5, 7.92, 30.14], [-3.01, 7.13, 28.41], [-2.62, 4.65, 28.15], [-6.83, 6.75, 49.88], [-6.69, 4.21, 50.51], [-5.25, 10.56, 48.4], [-5.11, 8.01, 48.37], [-6.48, 7.0, 46.29], [-6.57, 4.3, 46.32], [-5.25, 10.57, 44.28], [-5.11, 8.01, 44.28], [-6.48, 7.02, 42.25], [-6.55, 4.33, 42.25], [-5.25, 10.57, 40.23], [-5.11, 8.01, 40.22], [-6.48, 7.02, 38.2], [-6.55, 4.33, 38.2], [-5.25, 10.57, 36.17], [-5.11, 8.01, 36.17], [-6.48, 7.02, 34.14], [-6.55, 4.33, 34.14], [-5.23, 10.54, 32.14], [-5.03, 8.03, 31.95], [-7.43, 6.44, 29.68], [-6.43, 4.11, 30.13], [-5.35, 10.04, 28.51], [-5.25, 7.78, 29.45]], "relaxed_positions_A": [[-5.87, 9.01, 7.09], [-7.84, 11.11, 7.8], [-3.44, 7.06, 9.18], [-7.54, 5.78, 8.38], [-6.79, 9.74, 8.24], [-10.03, 6.81, 8.93], [-8.39, 12.34, 8.83], [-3.0, 8.7, 9.24], [-5.99, 10.43, 9.72], [-8.42, 11.88, 10.54], [-8.05, 6.72, 11.14], [-6.24, 9.83, 11.32], [-5.39, 8.3, 11.61], [-7.05, 5.28, 11.78], [-7.82, 9.54, 12.0], [-3.77, 8.08, 12.2], [-5.66, 11.13, 12.35], [-8.56, 12.86, 13.13], [-3.63, 7.54, 13.85], [-5.66, 9.28, 14.63], [-8.75, 12.38, 14.81], [-7.95, 10.85, 15.1], [-4.66, 7.95, 15.19], [-7.95, 5.05, 15.29], [-6.29, 10.6, 15.58], [-10.59, 6.62, 15.75], [-3.63, 8.36, 16.54], [-6.1, 10.12, 17.25], [-8.13, 11.85, 18.04], [-3.83, 7.87, 18.21], [-7.95, 6.34, 18.5], [-7.13, 10.52, 18.6], [-5.49, 7.62, 18.69], [-8.75, 13.17, 18.98], [-3.2, 9.2, 19.16], [-6.1, 10.93, 19.94], [-8.56, 12.69, 20.66], [-3.26, 7.38, 21.69], [-6.3, 10.46, 21.61], [-5.49, 8.96, 22.03], [-7.07, 5.97, 22.05], [-7.97, 10.18, 22.03], [-3.84, 8.77, 22.56], [-8.13, 4.68, 22.56], [-8.6, 13.39, 23.35], [-3.78, 8.72, 24.31], [-5.26, 9.85, 26.67], [-8.69, 12.59, 24.89], [-7.71, 11.1, 24.95], [-4.42, 8.39, 25.88], [-7.86, 5.36, 25.4], [-6.43, 11.24, 26.18], [-5.76, 7.27, 25.96], [-3.2, 8.12, 27.05], [-10.79, 9.01, 7.09], [-0.45, 4.03, 7.8], [-8.36, 7.06, 9.18], [-10.0, 12.87, 8.38], [0.6, 2.66, 8.24], [-0.18, 6.81, 8.93], [-1.0, 5.26, 8.83], [-7.93, 8.7, 9.24], [-10.92, 10.43, 9.72], [-1.03, 4.8, 10.54], [1.8, 6.72, 11.14], [-11.16, 9.83, 11.32], [-10.31, 8.3, 11.61], [-9.51, 12.36, 11.78], [-0.42, 2.46, 12.0], [-8.7, 8.08, 12.2], [-10.59, 11.13, 12.35], [-1.17, 5.78, 13.13], [-8.56, 7.54, 13.85], [-10.59, 9.28, 14.63], [-1.36, 5.3, 14.81], [-0.56, 3.77, 15.1], [-9.59, 7.95, 15.19], [-10.41, 12.13, 15.29], [1.1, 3.52, 15.58], [-0.74, 6.62, 15.75], [-8.56, 8.36, 16.54], [-11.02, 10.12, 17.25], [-0.74, 4.77, 18.04], [-8.75, 7.87, 18.21], [1.91, 6.34, 18.5], [0.26, 3.44, 18.6], [-10.41, 7.62, 18.69], [-1.36, 6.09, 18.98], [-8.13, 9.2, 19.16], [1.3, 3.85, 19.94], [-1.17, 5.61, 20.66], [-8.02, 7.32, 21.45], [1.11, 3.29, 21.6], [-10.39, 8.84, 21.85], [-9.63, 13.05, 21.99], [-0.54, 3.05, 22.08], [-8.72, 8.64, 22.33], [-10.56, 11.68, 22.55], [-1.04, 6.55, 23.26], [-8.51, 8.14, 24.0], [-10.72, 9.7, 24.83], [-1.19, 5.97, 24.9], [-0.46, 4.41, 25.02], [-9.6, 8.47, 25.3], [-10.21, 12.38, 25.67], [0.99, 3.91, 25.96], [-10.3, 6.8, 25.83], [-8.93, 8.58, 26.89], [-0.94, 9.01, 7.09], [-5.37, 4.03, 7.8], [1.49, 7.06, 9.18], [-2.61, 5.78, 8.38], [-4.32, 2.66, 8.24], [-5.11, 6.81, 8.93], [-5.93, 5.26, 8.83], [-0.54, 1.62, 9.24], [-3.53, 3.35, 9.72], [-5.96, 4.8, 10.54], [-3.12, 6.72, 11.14], [-3.77, 2.75, 11.32], [-0.46, 8.3, 11.61], [-2.12, 5.28, 11.78], [-2.89, 9.54, 12.0], [-1.31, 1.0, 12.2], [-3.2, 4.05, 12.35], [-6.1, 5.78, 13.13], [1.3, 7.54, 13.85], [-3.2, 2.19, 14.63], [-6.29, 5.3, 14.81], [-5.49, 3.77, 15.1], [0.26, 7.95, 15.19], [-3.02, 5.05, 15.29], [-3.83, 3.52, 15.58], [-5.66, 6.62, 15.75], [-1.17, 1.27, 16.54], [-3.63, 3.04, 17.25], [-5.66, 4.77, 18.04], [-1.36, 0.79, 18.21], [-3.02, 6.34, 18.5], [-4.66, 3.44, 18.6], [-0.56, 7.62, 18.69], [-6.29, 6.09, 18.98], [-0.74, 2.12, 19.16], [-3.63, 3.85, 19.94], [-6.1, 5.61, 20.66], [1.68, 7.31, 21.54], [-3.79, 3.39, 21.63], [-3.01, 1.86, 21.97], [-2.16, 6.06, 22.03], [-5.45, 3.16, 22.13], [-1.38, 1.57, 22.5], [-3.11, 4.69, 22.55], [-5.99, 6.23, 23.4], [-1.16, 1.18, 24.19], [-3.24, 2.83, 25.15], [-6.2, 5.8, 25.08], [-5.29, 4.48, 25.75], [-2.13, 1.56, 25.61], [-2.93, 5.78, 25.15], [-3.54, 4.34, 26.02], [-0.53, 7.15, 26.01], [-1.25, 1.98, 27.02], [-9.25, 10.36, 49.89], [-9.11, 7.82, 50.52], [-10.14, 7.08, 48.41], [-7.53, 11.61, 48.37], [-8.91, 10.61, 46.29], [-8.99, 7.91, 46.33], [-10.13, 7.09, 44.29], [-7.53, 11.62, 44.29], [-8.9, 10.62, 42.26], [-8.98, 7.93, 42.26], [-10.13, 7.09, 40.23], [-7.53, 11.62, 40.23], [-8.9, 10.62, 38.2], [-8.98, 7.93, 38.2], [-10.13, 7.09, 36.17], [-7.53, 11.62, 36.17], [-8.9, 10.62, 34.14], [-8.98, 7.93, 34.14], [-10.27, 7.04, 32.23], [-7.59, 11.58, 32.03], [-9.14, 10.54, 30.07], [-9.48, 7.95, 30.12], [-9.62, 7.06, 27.58], [-7.28, 11.6, 28.38], [0.6, 6.82, 49.89], [0.74, 4.28, 50.52], [-0.28, 3.54, 48.41], [-0.14, 0.99, 48.37], [0.95, 7.07, 46.29], [0.86, 4.36, 46.33], [-0.28, 3.55, 44.29], [-0.14, 1.0, 44.29], [0.95, 7.08, 42.26], [0.88, 4.39, 42.26], [-0.28, 3.55, 40.23], [-0.14, 1.0, 40.23], [0.95, 7.08, 38.2], [0.88, 4.39, 38.2], [-0.28, 3.55, 36.17], [-0.14, 1.0, 36.17], [0.95, 7.08, 34.14], [0.88, 4.39, 34.14], [-0.3, 3.57, 32.12], [-0.21, 1.02, 32.2], [1.14, 6.96, 30.1], [0.71, 4.35, 30.01], [-0.24, 3.07, 27.98], [0.75, 0.85, 28.73], [-4.32, 3.27, 49.89], [-1.72, 7.82, 50.52], [-2.75, 7.08, 48.41], [-2.61, 4.53, 48.37], [-3.98, 3.53, 46.29], [-1.6, 7.91, 46.33], [-2.74, 7.09, 44.29], [-2.61, 4.54, 44.29], [-3.98, 3.54, 42.26], [-1.58, 7.93, 42.26], [-2.74, 7.09, 40.23], [-2.61, 4.54, 40.23], [-3.98, 3.54, 38.2], [-1.58, 7.93, 38.2], [-2.74, 7.09, 36.17], [-2.61, 4.54, 36.17], [-3.98, 3.54, 34.14], [-1.58, 7.93, 34.14], [-2.6, 7.12, 32.08], [-2.6, 4.57, 32.12], [-3.94, 3.53, 30.08], [-1.35, 7.96, 30.1], [-2.99, 7.15, 28.47], [-2.52, 4.67, 28.16], [-6.79, 6.82, 49.89], [-6.65, 4.28, 50.52], [-5.21, 10.62, 48.41], [-5.07, 8.07, 48.37], [-6.44, 7.07, 46.29], [-6.53, 4.36, 46.33], [-5.21, 10.63, 44.29], [-5.07, 8.08, 44.29], [-6.44, 7.08, 42.26], [-6.51, 4.39, 42.26], [-5.21, 10.63, 40.23], [-5.07, 8.08, 40.23], [-6.44, 7.08, 38.2], [-6.51, 4.39, 38.2], [-5.21, 10.63, 36.17], [-5.07, 8.08, 36.17], [-6.44, 7.08, 34.14], [-6.51, 4.39, 34.14], [-5.17, 10.69, 32.08], [-4.92, 8.15, 32.04], [-7.16, 6.49, 28.56], [-6.42, 4.36, 30.09], [-5.27, 10.06, 28.59], [-5.18, 7.83, 29.61]], "largest_force_eV_per_A": 0.062}, "notes_on_the_results": {"warnings": ["Alone, the slab of GeO₂ has states deep in its gap, as a face that isn't fully reconstructed does. Its bare levels, the dipole and the work may therefore be far from a real surface's, and so may the line-up where the crystals hardly bond.", "The joined cell has rearranged, moving an atom of O in GeO₂ by 1.9 Å and an atom of In in AlInAs₂ by 1.8 Å, and another search could end elsewhere.", "Alone, the slab of GeO₂ has rearranged, moving an atom of O by 2.0 Å. Its bare levels are that slab's, and the work is measured against it.", "The method joins the film to the table's slab again only where under 0.5 J/m² of work is left, so this joined cell is the search's own, and may not be the lowest. A lower one would have a higher work, and could have another line-up and dipole.", "The comparison with measurements had each search's own bare slabs and joined cell, so it doesn't test a work that is found this way."]}, "run_times": ["structure search with the learned potential PET-MAD and D3 (258 atoms): 792 s on 16 vCPUs (AMD EPYC).", "r²SCAN+rVV10 potentials and edges of a bulk crystal in our DFT code, 2 runs (4 to 9 atoms): 4 s each on 16 vCPUs (AMD EPYC).", "HSE06 band edges of a bulk crystal in our DFT code, 2 runs (4 to 9 atoms): 7 to 9 s each on 16 vCPUs (AMD EPYC).", "r²SCAN+rVV10 relaxation of a slab in our DFT code, 6 runs (96 to 258 atoms): 144 to 3,646 s each on 16 vCPUs (AMD EPYC, Intel Xeon).", "r²SCAN+rVV10 single point of a slab in our DFT code, 2 runs (258 atoms): 396 to 438 s each on 60 vCPUs (Intel Xeon).", "r²SCAN+rVV10 single point of a slab in our DFT code, 3 runs (96 to 162 atoms): 175 to 380 s each on 16 vCPUs (Intel Xeon).", "r²SCAN+rVV10 single point of the table's slab in our DFT code (162 atoms): 228 s on 16 vCPUs (Intel Xeon).", "HSE06 band edges of GeO₂, at listed points and over the zone, in our DFT code (9 atoms): 12 s on 16 vCPUs (Intel Xeon).", "HSE06 band edges of AlInAs₂, at listed points and over the zone, in our DFT code (4 atoms): 10 s on 16 vCPUs (AMD EPYC)."]}